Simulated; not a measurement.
{"formula": "Y2MnB6", "space_group": "Pbam", "property": "plasma frequency and Fermi velocity", "method": {"name": "r²SCAN", "program": "The DFT code and BoltzTraP2 26.3.1", "known_error": "In our tests on 28 metals, its plasma frequencies missed the measured ones by 13% in the median and were mostly too high, most of all in the magnets Fe and FeSn, at 1.7 and 2.6 times the measured."}, "notes": ["BoltzTraP2 interpolated the bands from 268 irreducible k-points. The sums over the Fermi surface are at 300 K, without spin–orbit coupling. The plasma frequency is Drude's, unscreened. All electrons are taken to have one mean free path λ, which isn't calculated. Correlations that make electrons heavier are left out.", "These are the figures of the magnetic order that is given, and can change much with that order.", "The remaining notes are on the crystal's structure and ground state.", "r²SCAN can give a metal moments that are too large, or that the real one lacks, and can choose the wrong order."], "structure": {"cell": {"a": 9.167, "b": 11.546, "c": 3.57}, "sites": [["Y", "4g", 0.0564, 0.1287, 0], ["Y", "4g", 0.1767, 0.4148, 0], ["Mn", "4g", 0.1389, 0.6795, 0], ["B", "4h", 0.0164, 0.2884, 0.5], ["B", "4h", 0.0526, 0.5672, 0.5], ["B", "4h", 0.1088, 0.9699, 0.5], ["B", "4h", 0.1331, 0.8142, 0.5], ["B", "4h", 0.2085, 0.2347, 0.5], ["B", "4h", 0.2532, 0.0811, 0.5]], "relaxed_in": "r²SCAN", "starting_structure": "a guess, made by putting other elements into a known structure and scaling its cell"}, "values": {"plasma_frequency_eV": 1.55, "rms_fermi_velocity_1e5_m_per_s": 2.24, "resistivity_times_mean_free_path_1e-16_ohm_m2": 50.5, "lowest_plasma_frequency_eV": 1.19, "highest_plasma_frequency_eV": 1.88, "resistivity_times_mean_free_path_along_best_axis_1e-16_ohm_m2": 35.1, "resistivity_times_mean_free_path_along_worst_axis_1e-16_ohm_m2": 74.1}, "ground_state": {"method": "r²SCAN", "program": "dft", "energy_above_hull_meV_per_atom": 19, "magnetic_order": "antiferromagnetic"}, "notes_on_the_results": {"notes": ["The plasma frequency is 1.88 eV along c, 1.49 along b and 1.19 along a, with a root mean square of 1.55. On their own k-mesh, these sums have 0.19 states per eV and atom at the Fermi level.", "The resistivity times λ is 35.1 × 10⁻¹⁶ Ω m² along c, 57.2 along b and 74.1 along a, with a harmonic mean of 50.5."]}, "run_times": {"this_property": ["r²SCAN single point with band energies, 5 runs (36 atoms, 240 k-points, spin-polarised): from 72 s (bands at 105 k-points) to 5.0 min (bands at 320 k-points) on 16 vCPUs, summing to 15 min.", "BoltzTraP2, band interpolation and Boltzmann transport, 3 runs (36 atoms, 16 bands): from 5 s (50 irreducible k-points) to 7 s (268 irreducible k-points) on 4 vCPUs (AMD EPYC), summing to 17 s.", "Together these used 4.0 vCPU-hours."]}}